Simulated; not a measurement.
{"formula": "AuIn5Te8", "space_group": "C2", "property": "Raman spectrum", "method": {"name": "harmonic modes at Γ, from force constants by displacements in r²SCAN+rVV10, and Born charges and Raman tensors by perturbation theory in r²SCAN, with Placzek's formula for a powder's areas at 532 nm and 300 K, off resonance", "program": "The DFT code, with our own scripts for the modes, their symmetries and their areas", "known_error": "In our tests on 40 insulators, half of 110 measured Raman lines were met within 1.4%, and nine in ten within 7%."}, "notes": ["Strongest means of largest area. Widths aren't calculated, and a narrow line may stand taller.", "Only a few kinds of bond are examined in naming a mode's motion, so it may also stretch others.", "Stability away from Γ wasn't calculated.", "The values leave out spin–orbit coupling.", "The remaining notes are on the crystal's structure and ground state.", "The ground state's two gaps alone don't show whether spin–orbit coupling has inverted the bands.", "Without spin–orbit coupling, a narrow gap in r²SCAN+rVV10 of a compound of Sb, Te, Hg or Tl can be too wide as well as too narrow.", "With spin–orbit coupling a gap in r²SCAN+rVV10 is usually too narrow, unless the bands are inverted, so it needn't be nearer the real one than the gap without."], "caution": "Some of these results are doubtful; see the notes after them.", "values": {"lines_allowed_by_symmetry": 39, "strongest_line_cm-1": null, "strongest_line_percent_of_area": null, "strongest_line_efficiency_1e-9_per_cm_per_sr": null, "total_efficiency_1e-9_per_cm_per_sr": null, "lines": [{"frequency_cm-1": 22, "symmetry": "A", "area_percent_of_strongest": null, "kinetic_energy_and_motion": "Te 50%, In 33%, Au 17%"}, {"frequency_cm-1": 25, "symmetry": "B", "area_percent_of_strongest": null, "kinetic_energy_and_motion": "Au 47%, Te 36%, In 17%"}, {"frequency_cm-1": 27, "symmetry": "B", "area_percent_of_strongest": null, "kinetic_energy_and_motion": "Au 58%, Te 30%"}, {"frequency_cm-1": 34, "symmetry": "A", "area_percent_of_strongest": null, "kinetic_energy_and_motion": "Te 65%, In 34%"}, {"frequency_cm-1": 37, "symmetry": "B", "area_percent_of_strongest": null, "kinetic_energy_and_motion": "Te 54%, In 46%"}, {"frequency_cm-1": 39, "symmetry": "A", "area_percent_of_strongest": null, "kinetic_energy_and_motion": "Te 49%, Au 29%, In 22%"}, {"frequency_cm-1": 43, "symmetry": "B", "area_percent_of_strongest": null, "kinetic_energy_and_motion": "Te 50%, In 39%"}, {"frequency_cm-1": 46, "symmetry": "B", "area_percent_of_strongest": null, "kinetic_energy_and_motion": "Te 52%, In 46%"}, {"frequency_cm-1": 50, "symmetry": "A", "area_percent_of_strongest": null, "kinetic_energy_and_motion": "Te 57%, In 33%"}, {"frequency_cm-1": 52, "symmetry": "B", "area_percent_of_strongest": null, "kinetic_energy_and_motion": "Te 53%, In 42%"}, {"frequency_cm-1": 56, "symmetry": "B", "area_percent_of_strongest": null, "kinetic_energy_and_motion": "Te 54%, In 43%"}, {"frequency_cm-1": 57, "symmetry": "A", "area_percent_of_strongest": null, "kinetic_energy_and_motion": "In 52%, Te 48%"}, {"frequency_cm-1": 66, "symmetry": "B", "area_percent_of_strongest": null, "kinetic_energy_and_motion": "Te 56%, In 44%"}, {"frequency_cm-1": 75, "symmetry": "A", "area_percent_of_strongest": null, "kinetic_energy_and_motion": "Te 58%, In 42%"}, {"frequency_cm-1": 80, "symmetry": "B", "area_percent_of_strongest": null, "kinetic_energy_and_motion": "Te 62%, In 36%"}, {"frequency_cm-1": 100, "symmetry": "A", "area_percent_of_strongest": null, "kinetic_energy_and_motion": "Te 100%"}, {"frequency_cm-1": 105, "symmetry": "B", "area_percent_of_strongest": null, "kinetic_energy_and_motion": "Te 74%, Au 21%; stretches Au–Te"}, {"frequency_cm-1": 109, "symmetry": "A", "area_percent_of_strongest": null, "kinetic_energy_and_motion": "Te 72%, Au 22%; stretches Au–Te"}, {"frequency_cm-1": 111, "symmetry": "B", "area_percent_of_strongest": null, "kinetic_energy_and_motion": "Te 71%, Au 26%; stretches Au–Te"}, {"frequency_cm-1": 120, "symmetry": "A", "area_percent_of_strongest": null, "kinetic_energy_and_motion": "Te 82%"}, {"frequency_cm-1": 123, "symmetry": "B", "area_percent_of_strongest": null, "kinetic_energy_and_motion": "Te 89%"}, {"frequency_cm-1": 127, "symmetry": "A", "area_percent_of_strongest": null, "kinetic_energy_and_motion": "Te 99%"}, {"frequency_cm-1": 131, "symmetry": "A", "area_percent_of_strongest": null, "kinetic_energy_and_motion": "Te 95%"}, {"frequency_cm-1": 131, "symmetry": "A", "area_percent_of_strongest": null, "kinetic_energy_and_motion": "Te 86%"}, {"frequency_cm-1": 139, "symmetry": "A", "area_percent_of_strongest": null, "kinetic_energy_and_motion": "Te 61%, In 39%; stretches In–Te"}, {"frequency_cm-1": 140, "symmetry": "B", "area_percent_of_strongest": null, "kinetic_energy_and_motion": "In 57%, Te 43%; stretches In–Te"}, {"frequency_cm-1": 140, "symmetry": "B", "area_percent_of_strongest": null, "kinetic_energy_and_motion": "Te 56%, In 44%; stretches In–Te"}, {"frequency_cm-1": 145, "symmetry": "B", "area_percent_of_strongest": null, "kinetic_energy_and_motion": "Te 52%, In 48%; stretches In–Te"}, {"frequency_cm-1": 157, "symmetry": "B", "area_percent_of_strongest": null, "kinetic_energy_and_motion": "In 56%, Te 44%; stretches In–Te"}, {"frequency_cm-1": 159, "symmetry": "B", "area_percent_of_strongest": null, "kinetic_energy_and_motion": "In 57%, Te 43%; stretches In–Te"}, {"frequency_cm-1": 164, "symmetry": "A", "area_percent_of_strongest": null, "kinetic_energy_and_motion": "In 52%, Te 48%; stretches In–Te"}, {"frequency_cm-1": 166, "symmetry": "B", "area_percent_of_strongest": null, "kinetic_energy_and_motion": "In 57%, Te 43%; stretches In–Te"}, {"frequency_cm-1": 170, "symmetry": "A", "area_percent_of_strongest": null, "kinetic_energy_and_motion": "In 52%, Te 48%; stretches In–Te"}, {"frequency_cm-1": 174, "symmetry": "B", "area_percent_of_strongest": null, "kinetic_energy_and_motion": "In 53%, Te 47%; stretches In–Te"}, {"frequency_cm-1": 174, "symmetry": "A", "area_percent_of_strongest": null, "kinetic_energy_and_motion": "In 56%, Te 44%; stretches In–Te"}, {"frequency_cm-1": 178, "symmetry": "A", "area_percent_of_strongest": null, "kinetic_energy_and_motion": "In 58%, Te 42%; stretches In–Te"}, {"frequency_cm-1": 179, "symmetry": "B", "area_percent_of_strongest": null, "kinetic_energy_and_motion": "In 62%, Te 38%; stretches In–Te"}, {"frequency_cm-1": 179, "symmetry": "B", "area_percent_of_strongest": null, "kinetic_energy_and_motion": "In 60%, Te 40%; stretches In–Te"}, {"frequency_cm-1": 179, "symmetry": "A", "area_percent_of_strongest": null, "kinetic_energy_and_motion": "In 61%, Te 39%; stretches In–Te"}], "optical_modes_by_where_symmetry_allows_them": {"Raman and infrared": "18A + 21B"}, "mean_electronic_permittivity": 10.43}, "structure": {"cell": {"a": 8.832, "b": 12.441, "c": 8.834, "beta": 90.15}, "sites": [["Au", "2a", 0, 0, 0], ["In", "2a", 0, 0.485, 0], ["In", "2b", 0, 0.0086, 0.5], ["In", "2b", 0, 0.4952, 0.5], ["In", "4c", 0.2367, 0.2466, 0.2431], ["Te", "4c", 0.0194, 0.6331, 0.2474], ["Te", "4c", 0.034, 0.1334, 0.7575], ["Te", "4c", 0.2396, 0.8619, 0.0261], ["Te", "4c", 0.2453, 0.8603, 0.4751]], "relaxed_in": "r²SCAN+rVV10", "starting_structure": "a guess, made by putting other elements into another crystal's structure, and relaxing or resizing it with learned potentials"}, "ground_state": {"method": "r²SCAN+rVV10", "program": "dft", "energy_above_hull_meV_per_atom": 0, "magnetic_order": "none"}, "notes_on_the_results": {"notes": ["In r²SCAN+rVV10 the least direct gap is only 0.37 eV, under our limit of 0.7 eV, below which a response of third order depends strongly on the gap, and may not be converged. So the lines' areas are unsettled, and nothing that rests on them counts as a value.", "Its lines under 50 cm⁻¹ aren't counted among the strongest, in the shares or in the efficiencies. They lie close to the laser's own line, and their areas go nearly as the inverse square of an unsure frequency. As calculated, and in percent of the strongest line above 50 cm⁻¹, those areas are 2 at 22, 3 at 25, 3 at 27, under 1 at 34, under 1 at 37, 9 at 39, 6 at 43 and 6 at 46 cm⁻¹.", "By the unsettled areas, the line of largest area above 50 cm⁻¹, at 100 cm⁻¹ and of symmetry A, has an efficiency of 29497 × 10⁻⁹ per cm and steradian, and 37% of the area of all the transverse lines above 50 cm⁻¹. Together, they have 78882 × 10⁻⁹ per cm and steradian.", "In the vibration at 100 cm⁻¹, with the largest move of an atom taken as 0.1 Å, the first-order changes of length include +0.04 Å for Au–Te (2.73 to 2.74 Å long) and +0.02 to +0.07 Å for In–Te (2.77 to 2.87 Å long, and changing most at 2.87).", "For the three strongest lines above 50 cm⁻¹ by the unsettled areas, the sites with at least 15% of the kinetic energy are: Te3 (28%), Te2 (27%), Te4 (24%) and Te1 (21%) in the A line at 100 cm⁻¹; In1 (38%), Te3 (27%) and In4 (16%) in the A line at 174 cm⁻¹; Te2 (35%) and In2 (24%) in the B line at 52 cm⁻¹. An element's sites are numbered in the structure's order.", "With a least direct gap of only 0.37 eV in r²SCAN+rVV10, the Raman strengths are rough, and in our test a gap of 1.2 eV gave ZnO the wrong strongest line. They grow fast as a gap narrows, so any error in the gap shows in them, and a laser of 2.33 eV that is near the real gap, or above it, gives other strengths, by resonance.", "Polar modes are given at their transverse frequencies, with only the Raman area that is scattered within about 15 cm⁻¹ of those. Their longitudinal and oblique waves scatter at other frequencies, up to 188 cm⁻¹, and are left out of the lines, the total and the shares."]}, "run_times": {"this_property": ["r²SCAN+rVV10 finite-difference Γ-point phonons with their ground state (14 atoms, 72 k-points): 21 min on 16 vCPUs (Intel Xeon).", "r²SCAN DFPT permittivity and Born charges with their ground state (14 atoms, 72 k-points, further k-points of its own for the field's response): 7.0 min on 16 vCPUs (Intel Xeon).", "r²SCAN DFPT Raman tensors and χ⁽²⁾ with their ground state (14 atoms, 3×3×3 k-mesh, 180-point k-mesh for the density and further k-points of its own for the field's response): 1.7 h on 16 vCPUs (AMD EPYC).", "Together these used 34 vCPU-hours."]}}